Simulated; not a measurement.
{"series": "Ordered monolayers: R–C≡CH → RCC* + ½ H₂; bare Rh(111); 3.22 molecules per nm²", "what_changes": "the tail", "about": "These values are gathered from the members' own records, and the series may have further members that aren't given here. A pair of members is compared in the methods that have both. The methods disagree on it if two put it in opposite orders, each by more than any stated margin, and it's otherwise too close to tell if one is within that margin. Signs are counted likewise. A percentage is null where the mean size is within the margin. Agreement between methods doesn't show that they're right.", "quantities": [{"quantity": "the energy of the equation, per molecule, in eV", "methods_and_checks": ["Plane-wave PAW DFT in VASP 6.6.1, at 0 K with no vibrations. rev-vdW-DF2 relaxed the structures, and r²SCAN+rVV10, optB88-vdW and BEEF-vdW are single points on those. These calculations missed our marks against measured monolayers, as their changes of work function are off by 69 to 87%, mostly too negative, and their energies are unchecked. A second, harder search of 55 random layers found a packing over 0.1 eV lower for 3 of them, by up to 0.3 eV (16%). It moved their changes of work function, which depend strongly on the packing, by about 0.14 eV (12%) on average, and by up to 1.6 eV."], "members": [{"member": "R = phenyl", "note": "A ring has leant over, and binds the metal through its own carbons, so its values are unlike an upright layer's, which in BEEF-vdW is often the lower.", "rev-vdW-DF2": -2.5, "r²SCAN+rVV10": -2.86, "optB88-vdW": -2.26, "BEEF-vdW": -1.41}, {"member": "R = 1H,1H,2H,2H-perfluorodecyl", "rev-vdW-DF2": -2.68, "r²SCAN+rVV10": -3.11, "optB88-vdW": -2.94, "BEEF-vdW": -2.28}], "agreement": {"margin": 0.1, "all methods": {"on_each_member's_sign": {"agree": 2, "disagree": 0}, "on_each_pair's_order": {"agree": 1, "disagree": 0}}, "r²SCAN+rVV10 against rev-vdW-DF2": {"on_each_member's_sign": {"agree": 2, "disagree": 0}, "on_each_pair's_order": {"agree": 1, "disagree": 0}, "mean_difference": -0.395, "mean_absolute_difference_as_percent_of_the_mean_size": 15.3, "mean_absolute_difference_in_changes_between_members_as_percent_of_their_mean_size": 38.9}, "optB88-vdW against rev-vdW-DF2": {"on_each_member's_sign": {"agree": 2, "disagree": 0}, "on_each_pair's_order": {"agree": 1, "disagree": 0}, "mean_difference": -0.01, "mean_absolute_difference_as_percent_of_the_mean_size": 9.7, "mean_absolute_difference_in_changes_between_members_as_percent_of_their_mean_size": 277.8}, "BEEF-vdW against rev-vdW-DF2": {"on_each_member's_sign": {"agree": 2, "disagree": 0}, "on_each_pair's_order": {"agree": 1, "disagree": 0}, "mean_difference": 0.745, "mean_absolute_difference_as_percent_of_the_mean_size": 28.8, "mean_absolute_difference_in_changes_between_members_as_percent_of_their_mean_size": 383.3}}}, {"quantity": "the change of work function, in eV", "methods_and_checks": ["Plane-wave PAW DFT in VASP 6.6.1, at 0 K with no vibrations. rev-vdW-DF2 relaxed the structures, and r²SCAN+rVV10, optB88-vdW and BEEF-vdW are single points on those. These calculations missed our marks against measured monolayers, as their changes of work function are off by 69 to 87%, mostly too negative, and their energies are unchecked. A second, harder search of 55 random layers found a packing over 0.1 eV lower for 3 of them, by up to 0.3 eV (16%). It moved their changes of work function, which depend strongly on the packing, by about 0.14 eV (12%) on average, and by up to 1.6 eV."], "members": [{"member": "R = phenyl", "note": "A ring has leant over, and binds the metal through its own carbons, so its values are unlike an upright layer's, which in BEEF-vdW is often the lower.", "rev-vdW-DF2": -1.69, "r²SCAN+rVV10": -1.63, "optB88-vdW": -1.65, "BEEF-vdW": -1.5}, {"member": "R = 1H,1H,2H,2H-perfluorodecyl", "rev-vdW-DF2": 0.06, "r²SCAN+rVV10": 0.1, "optB88-vdW": 0.09, "BEEF-vdW": 0.22}], "agreement": {"margin": 0.3, "all methods": {"on_each_member's_sign": {"agree": 1, "disagree": 0, "too_close_to_tell": 1}, "on_each_pair's_order": {"agree": 1, "disagree": 0}}, "r²SCAN+rVV10 against rev-vdW-DF2": {"on_each_member's_sign": {"agree": 1, "disagree": 0, "too_close_to_tell": 1}, "on_each_pair's_order": {"agree": 1, "disagree": 0}, "mean_difference": 0.05, "mean_absolute_difference_as_percent_of_the_mean_size": 5.7, "mean_absolute_difference_in_changes_between_members_as_percent_of_their_mean_size": 1.1}, "optB88-vdW against rev-vdW-DF2": {"on_each_member's_sign": {"agree": 1, "disagree": 0, "too_close_to_tell": 1}, "on_each_pair's_order": {"agree": 1, "disagree": 0}, "mean_difference": 0.035, "mean_absolute_difference_as_percent_of_the_mean_size": 4.0, "mean_absolute_difference_in_changes_between_members_as_percent_of_their_mean_size": 0.6}, "BEEF-vdW against rev-vdW-DF2": {"on_each_member's_sign": {"agree": 1, "disagree": 0, "too_close_to_tell": 1}, "on_each_pair's_order": {"agree": 1, "disagree": 0}, "mean_difference": 0.175, "mean_absolute_difference_as_percent_of_the_mean_size": 20.0, "mean_absolute_difference_in_changes_between_members_as_percent_of_their_mean_size": 1.7}}}]}